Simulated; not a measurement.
{"formula": "Na4Ca2GeAs4", "space_group": "Cc", "property": "orbital make-up of the electronic states", "method": {"name": "r²SCAN+rVV10, with Löwdin's projections of the states", "program": "our DFT code", "known_error": "In our tests on 61 crystals, our DFT code and VASP agreed within 0.05 eV on a centre and 1 point on a share nine times in ten, but another choice of orbitals often changes a share by 10 to 60% of itself, and typically moves a centre by 0.1 eV, or by 0.3 for an early metal's d and 0.7 for a metal's p."}, "notes": ["Our DFT code projects the states on free atoms' orbitals, made orthogonal by Löwdin's method, and our own script averages over energy, so counts and shares are approximate.", "A shell's centre is the mean energy of the middle 80% of its filled states, over all its element's atoms, and its marks are the means around their 10% and 90% points. Its count includes its share of the bonds, so a formally empty shell has one too.", "Energies are from the valence-band top, and states are counted down to −17 eV. A shell may have gaps between its marks, so its centre is a mean and needn't be a level. Weight in a distant band can pull a mark far out, and the centre too.", "The shares of the highest filled and the lowest empty state are means over any states that are degenerate with them. Those within 0.3 eV can differ, since a flatter band nearby can outweigh that state.", "The empty d shell of Ca is projected on for the shares, and not for the counts.", "The d shell of Ca is wide enough to take in part of the neighbours' states, so its weight in the filled states can be too high."], "caution": "Some of these results are doubtful; see the notes after them.", "structure": {"cell": {"a": 9.419, "b": 16.247, "c": 7.127, "beta": 92.23}, "sites": [["Na", "4a", 0, 0.0733, 0], ["Na", "4a", 0.075, 0.4234, 0.5514], ["Na", "4a", 0.0764, 0.2348, 0.7095], ["Na", "4a", 0.2922, 0.3531, 0.0259], ["Ca", "4a", 0.2834, 0.0227, 0.7071], ["Ca", "4a", 0.5008, 0.2384, 0.7123], ["Ge", "4a", 0.292, 0.1663, 0.3249], ["As", "4a", 0.0751, 0.0941, 0.4163], ["As", "4a", 0.2833, 0.3071, 0.4339], ["As", "4a", 0.2896, 0.1628, 0.9799], ["As", "4a", 0.4987, 0.0918, 0.4547]], "relaxed_in": "r²SCAN+rVV10", "starting_structure": "a guess, made by putting other elements into another crystal's structure, and relaxing or resizing it with learned potentials"}, "values": {"filled_shells": {"Ge 4s": {"electrons_per_atom": 1.3, "centre_eV": -9.42, "lower_mark_eV": -12.0, "upper_mark_eV": -6.6}, "Ge 4p": {"electrons_per_atom": 2.6, "centre_eV": null, "lower_mark_eV": null, "upper_mark_eV": -2.4}, "As 4s": {"electrons_per_atom": 1.7, "centre_eV": -9.82, "lower_mark_eV": -11.4, "upper_mark_eV": -5.9}, "As 4p": {"electrons_per_atom": 4.5, "centre_eV": -1.65, "lower_mark_eV": -3.8, "upper_mark_eV": -0.5}}, "shares_within_0.3_eV_of_the_valence_band_top_percent": {"As 4p": 91, "Ca 3d": 5, "Ge 4p": 1, "the rest": 4}, "shares_within_0.3_eV_of_the_conduction_band_bottom_percent": {"As 4p": 26, "Ge 4s": 13, "As 4s": 7, "Ca 3d": 7, "Ge 4p": 4, "the rest": 43}, "shares_of_the_highest_filled_state_percent": {"As 4p": 94, "Ca 3d": 3, "the rest": 2}, "shares_of_the_lowest_empty_state_percent": {"As 4p": 19, "Ge 4s": 13, "As 4s": 11, "Ca 3d": 6, "Ge 4p": 4, "the rest": 47}}, "ground_state": {"method": "r²SCAN+rVV10", "program": "our DFT code", "energy_above_hull_meV_per_atom": 0, "magnetic_order": "none"}, "notes_on_the_results": {"notes": ["Part of Ge 4p lies far down, among the s bands, which pull its lower mark down to −10.1 eV, and can pull its centre too, which comes out at −4.90 eV, so neither is given as a value.", "The rest of the states lies in shells that aren't named, such as most elements' outer s, or in no orbital, as between the atoms. At the conduction-band bottom it is so large that the named shells are a poor description. Most metals' empty p shells aren't projected on, so their neighbours' counts and shares take in part of that weight.", "The remaining notes are on the crystal's structure and ground state.", "At its size, the gap in r²SCAN+rVV10 is typically 20 to 40% too narrow, by our tests, and can be under half the real one."]}, "run_times": {"this_property": ["Our DFT code, r²SCAN+rVV10 single point with density of states, 2 runs (22 atoms, 4×4×4 k-mesh, 392-point k-mesh for the density of states): 2.9 to 3.4 min each on 16 vCPUs (Intel Xeon).", "Of these, the runs added for the analysis of the shells (methods run: r²SCAN+rVV10) used 55 vCPU-minutes.", "Of these, the runs added for the analysis of the band edges (methods run: r²SCAN+rVV10) used 46 vCPU-minutes.", "A calculation may also rest on runs that weren't added for it."]}}